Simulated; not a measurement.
{"series": "Reactions of Co(Me-amd)2 in the gas: exchange at Co–Me-amd", "what_changes": "the other molecule", "about": "These values are gathered from the members' own records, and the series may have further members that aren't given here. A pair of members is compared in the methods that have both. The methods disagree on it if two put it in opposite orders, each by more than any stated margin, and it's otherwise too close to tell if one is within that margin. Signs are counted likewise. A percentage is null where the mean size is within the margin. Agreement between methods doesn't show that they're right.", "quantities": [{"quantity": "the reaction's enthalpy at 298 K, in kJ/mol", "methods_and_checks": ["Single points in def2-TZVPD in PySCF, on ωB97X-D3(BJ) structures (or in a few cases ωB97X-V's) that the learned potential OrbMol-v2 proposed, with harmonic thermal terms. Each is one reaction of free molecules in the gas, which was listed by rule, and the pair may react faster in another way. Against measurements on small molecules, ωB97M-V missed three of our five marks. Its reaction enthalpies are off by 7 kJ/mol on average (8%) in 27 cases with no transition metal, which passed, and by 20 (24%) in 14 with one, which missed. Its 16 rates of abstraction are off threefold on average, which passed. Its 12 other rates are off twentyfold, and their changes between like cases by 106%, which missed. The worst are its only two of transition metals: Ti(NMe2)4 with NH3 is ten million times too slow, for no known reason, and Fe(CO)4 with H2, which changes spin, 20,000 times too fast. Its 20 activation energies are off by 7 kJ/mol (42%), which missed. In that order CCSD(T), which lacks that Ti case, is off by 6%, 16%, elevenfold, eightfold and 21%. Four more cases have no calculated rate. Nearly all the rates are of silanes and germanes, and none is of Mo, W, Ru, Rh or Ir, nor of an exchange between centres, a silylation, an addition to an oxo or a transfer of O."], "members": [{"member": "Co(Me-amd)2 + Al(CH3)3 → Co(Me-amd)(CH3) + Al(Me-amd)(CH3)2 (Me-amd is N,N'-dimethylacetamidinate, C4H9N2) (Co(Me-amd)2 as a quartet) (Co(Me-amd)(CH3) as a quartet)", "note": "Its own record has doubts.", "ωB97M-V": -31.7, "PW6B95-D3(BJ)": -35.2, "PBE0-D3(BJ)": -35.2, "r²SCAN-D4": -34.1}, {"member": "Co(Me-amd)2 + AlCl3 → Co(Me-amd)Cl + Al(Me-amd)Cl2 (Me-amd is N,N'-dimethylacetamidinate, C4H9N2) (Co(Me-amd)2 as a quartet) (Co(Me-amd)Cl as a quartet)", "note": "Its own record has doubts.", "ωB97M-V": -106.0, "PW6B95-D3(BJ)": -108.7, "PBE0-D3(BJ)": -109.0, "r²SCAN-D4": -107.3}, {"member": "Co(Me-amd)2 + AlH3 → CoH(Me-amd) + AlH2(Me-amd) (Me-amd is N,N'-dimethylacetamidinate, C4H9N2) (Co(Me-amd)2 as a quartet) (CoH(Me-amd) as a quartet)", "note": "Its own record has doubts.", "ωB97M-V": -56.6, "PW6B95-D3(BJ)": -60.9, "PBE0-D3(BJ)": -61.4, "r²SCAN-D4": -58.6}, {"member": "Co(Me-amd)2 + BH3 → CoH(Me-amd) + BH2N(C(CH3)(NCH3))(CH3) (Me-amd is N,N'-dimethylacetamidinate, C4H9N2) (Co(Me-amd)2 as a quartet) (CoH(Me-amd) as a quartet)", "note": "Its own record has doubts.", "ωB97M-V": -2.9, "PW6B95-D3(BJ)": -15.2, "PBE0-D3(BJ)": -19.6, "r²SCAN-D4": -5.2}, {"member": "Co(Me-amd)2 + CH3OH → Co(Me-amd)(CH3O) + HMe-amd (Me-amd is N,N'-dimethylacetamidinate, C4H9N2) (Co(Me-amd)2 as a quartet) (Co(Me-amd)(CH3O) as a quartet)", "ωB97M-V": 54.3, "PW6B95-D3(BJ)": 52.8, "PBE0-D3(BJ)": 53.9, "r²SCAN-D4": 44.0}, {"member": "Co(Me-amd)2 + HCOOH → Co(Me-amd)(HCOO) + HMe-amd (Me-amd is N,N'-dimethylacetamidinate, C4H9N2) (Co(Me-amd)2 as a quartet) (Co(Me-amd)(HCOO) as a quartet)", "ωB97M-V": -28.8, "PW6B95-D3(BJ)": -27.9, "PBE0-D3(BJ)": -23.4, "r²SCAN-D4": -25.3}, {"member": "Co(Me-amd)2 + HCl → Co(Me-amd)Cl + HMe-amd (Me-amd is N,N'-dimethylacetamidinate, C4H9N2) (Co(Me-amd)2 as a quartet) (Co(Me-amd)Cl as a quartet)", "ωB97M-V": -38.1, "PW6B95-D3(BJ)": -38.2, "PBE0-D3(BJ)": -38.6, "r²SCAN-D4": -38.7}, {"member": "Co(Me-amd)2 + HI → Co(Me-amd)I + HMe-amd (Me-amd is N,N'-dimethylacetamidinate, C4H9N2) (Co(Me-amd)2 as a quartet) (Co(Me-amd)I as a quartet)", "ωB97M-V": -54.2, "PW6B95-D3(BJ)": -56.3, "PBE0-D3(BJ)": -58.3, "r²SCAN-D4": -55.9}, {"member": "Co(Me-amd)2 + N2H4 → Co(Me-amd)(NH2NH) + HMe-amd (Me-amd is N,N'-dimethylacetamidinate, C4H9N2) (Co(Me-amd)2 as a quartet) (Co(Me-amd)(NH2NH) as a quartet)", "note": "Its own record has doubts.", "ωB97M-V": 76.1, "PW6B95-D3(BJ)": 75.5, "PBE0-D3(BJ)": 76.6, "r²SCAN-D4": 66.3}, {"member": "Co(Me-amd)2 + Si2H6 → Co(Me-amd)(SiH3) + SiH3N(C(CH3)(NCH3))(CH3) (Me-amd is N,N'-dimethylacetamidinate, C4H9N2) (Co(Me-amd)2 as a quartet) (Co(Me-amd)(SiH3) as a quartet)", "ωB97M-V": 63.6, "PW6B95-D3(BJ)": 67.1, "PBE0-D3(BJ)": 69.0, "r²SCAN-D4": 73.8}, {"member": "Co(Me-amd)2 + Si2H6 → CoH(Me-amd) + CH3NC(CH3)N(CH3)SiH2SiH3 (Me-amd is N,N'-dimethylacetamidinate, C4H9N2) (Co(Me-amd)2 as a quartet) (CoH(Me-amd) as a quartet)", "ωB97M-V": 81.2, "PW6B95-D3(BJ)": 82.5, "PBE0-D3(BJ)": 82.0, "r²SCAN-D4": 91.9}, {"member": "Co(Me-amd)2 + SiH2Cl2 → Co(Me-amd)Cl + SiH2ClN(C(CH3)(NCH3))(CH3) (Me-amd is N,N'-dimethylacetamidinate, C4H9N2) (Co(Me-amd)2 as a quartet) (Co(Me-amd)Cl as a quartet)", "ωB97M-V": -23.5, "PW6B95-D3(BJ)": -27.6, "PBE0-D3(BJ)": -27.1, "r²SCAN-D4": -22.3}, {"member": "Co(Me-amd)2 + SiH3N(CH3)2 → Co(N(CH3)2)(Me-amd) + SiH3N(C(CH3)(NCH3))(CH3) (Me-amd is N,N'-dimethylacetamidinate, C4H9N2) (Co(Me-amd)2 as a quartet) (Co(N(CH3)2)(Me-amd) as a quartet)", "note": "Its own record has doubts.", "ωB97M-V": 86.8, "PW6B95-D3(BJ)": 82.1, "PBE0-D3(BJ)": 80.4, "r²SCAN-D4": 68.8}, {"member": "Co(Me-amd)2 + SiH4 → Co(Me-amd)(SiH3) + HMe-amd (Me-amd is N,N'-dimethylacetamidinate, C4H9N2) (Co(Me-amd)2 as a quartet) (Co(Me-amd)(SiH3) as a quartet)", "ωB97M-V": 117.6, "PW6B95-D3(BJ)": 114.7, "PBE0-D3(BJ)": 106.4, "r²SCAN-D4": 117.1}, {"member": "Co(Me-amd)2 + Zn(C2H5)2 → Co(Me-amd)(C2H5) + Zn(Me-amd)(C2H5) (Me-amd is N,N'-dimethylacetamidinate, C4H9N2) (Co(Me-amd)2 as a quartet) (Co(Me-amd)(C2H5) as a quartet)", "note": "Its own record has doubts.", "ωB97M-V": 62.4, "PW6B95-D3(BJ)": 60.1, "PBE0-D3(BJ)": 58.6, "r²SCAN-D4": 55.6}], "agreement": {"margin": 4.0, "all methods": {"on_each_member's_sign": {"agree": 14, "disagree": 0, "too_close_to_tell": 1}, "on_each_pair's_order": {"agree": 95, "disagree": 3, "too_close_to_tell": 7}}, "PW6B95-D3(BJ) against ωB97M-V": {"on_each_member's_sign": {"agree": 14, "disagree": 0, "too_close_to_tell": 1}, "on_each_pair's_order": {"agree": 99, "disagree": 0, "too_close_to_tell": 6}, "mean_difference": -2.36, "mean_absolute_difference_as_percent_of_the_mean_size": 5.3, "mean_absolute_difference_in_changes_between_members_as_percent_of_their_mean_size": 4.9}, "PBE0-D3(BJ) against ωB97M-V": {"on_each_member's_sign": {"agree": 14, "disagree": 0, "too_close_to_tell": 1}, "on_each_pair's_order": {"agree": 97, "disagree": 0, "too_close_to_tell": 8}, "mean_difference": -3.06, "mean_absolute_difference_as_percent_of_the_mean_size": 7.9, "mean_absolute_difference_in_changes_between_members_as_percent_of_their_mean_size": 8.0}, "r²SCAN-D4 against ωB97M-V": {"on_each_member's_sign": {"agree": 14, "disagree": 0, "too_close_to_tell": 1}, "on_each_pair's_order": {"agree": 97, "disagree": 3, "too_close_to_tell": 5}, "mean_difference": -2.01, "mean_absolute_difference_as_percent_of_the_mean_size": 9.2, "mean_absolute_difference_in_changes_between_members_as_percent_of_their_mean_size": 10.5}}}, {"quantity": "the enthalpy of the fastest path's highest saddle over the free reactants at 298 K, in kJ/mol", "methods_and_checks": ["Single points in def2-TZVPD in PySCF, on ωB97X-D3(BJ) structures (or in a few cases ωB97X-V's) that the learned potential OrbMol-v2 proposed, with harmonic thermal terms. Each is one reaction of free molecules in the gas, which was listed by rule, and the pair may react faster in another way. Against measurements on small molecules, ωB97M-V missed three of our five marks. Its reaction enthalpies are off by 7 kJ/mol on average (8%) in 27 cases with no transition metal, which passed, and by 20 (24%) in 14 with one, which missed. Its 16 rates of abstraction are off threefold on average, which passed. Its 12 other rates are off twentyfold, and their changes between like cases by 106%, which missed. The worst are its only two of transition metals: Ti(NMe2)4 with NH3 is ten million times too slow, for no known reason, and Fe(CO)4 with H2, which changes spin, 20,000 times too fast. Its 20 activation energies are off by 7 kJ/mol (42%), which missed. In that order CCSD(T), which lacks that Ti case, is off by 6%, 16%, elevenfold, eightfold and 21%. Four more cases have no calculated rate. Nearly all the rates are of silanes and germanes, and none is of Mo, W, Ru, Rh or Ir, nor of an exchange between centres, a silylation, an addition to an oxo or a transfer of O."], "members": [{"member": "Co(Me-amd)2 + Al(CH3)3 → Co(Me-amd)(CH3) + Al(Me-amd)(CH3)2 (Me-amd is N,N'-dimethylacetamidinate, C4H9N2) (Co(Me-amd)2 as a quartet) (Co(Me-amd)(CH3) as a quartet)", "note": "Its own record has doubts.", "ωB97M-V": -77.7, "PW6B95-D3(BJ)": -78.6, "PBE0-D3(BJ)": -78.2, "r²SCAN-D4": -84.3}, {"member": "Co(Me-amd)2 + N2H4 → Co(Me-amd)(NH2NH) + HMe-amd (Me-amd is N,N'-dimethylacetamidinate, C4H9N2) (Co(Me-amd)2 as a quartet) (Co(Me-amd)(NH2NH) as a quartet)", "note": "Its own record has doubts.", "ωB97M-V": -27.3, "PW6B95-D3(BJ)": -21.0, "PBE0-D3(BJ)": -40.8, "r²SCAN-D4": -47.9}, {"member": "Co(Me-amd)2 + Si2H6 → Co(Me-amd)(SiH3) + SiH3N(C(CH3)(NCH3))(CH3) (Me-amd is N,N'-dimethylacetamidinate, C4H9N2) (Co(Me-amd)2 as a quartet) (Co(Me-amd)(SiH3) as a quartet)", "ωB97M-V": 32.1, "PW6B95-D3(BJ)": 18.7, "PBE0-D3(BJ)": 15.9, "r²SCAN-D4": 0.9}, {"member": "Co(Me-amd)2 + SiH3N(CH3)2 → Co(N(CH3)2)(Me-amd) + SiH3N(C(CH3)(NCH3))(CH3) (Me-amd is N,N'-dimethylacetamidinate, C4H9N2) (Co(Me-amd)2 as a quartet) (Co(N(CH3)2)(Me-amd) as a quartet)", "note": "Its own record has doubts.", "ωB97M-V": 8.5, "PW6B95-D3(BJ)": -2.3, "PBE0-D3(BJ)": -3.2, "r²SCAN-D4": -12.7}, {"member": "Co(Me-amd)2 + SiH4 → Co(Me-amd)(SiH3) + HMe-amd (Me-amd is N,N'-dimethylacetamidinate, C4H9N2) (Co(Me-amd)2 as a quartet) (Co(Me-amd)(SiH3) as a quartet)", "ωB97M-V": 91.5, "PW6B95-D3(BJ)": 83.1, "PBE0-D3(BJ)": 63.2, "r²SCAN-D4": 54.4}], "agreement": {"margin": 4.0, "all methods": {"on_each_member's_sign": {"agree": 3, "disagree": 1, "too_close_to_tell": 1}, "on_each_pair's_order": {"agree": 10, "disagree": 0}}, "PW6B95-D3(BJ) against ωB97M-V": {"on_each_member's_sign": {"agree": 4, "disagree": 0, "too_close_to_tell": 1}, "on_each_pair's_order": {"agree": 10, "disagree": 0}, "mean_difference": -5.44, "mean_absolute_difference_as_percent_of_the_mean_size": 16.8, "mean_absolute_difference_in_changes_between_members_as_percent_of_their_mean_size": 12.4}, "PBE0-D3(BJ) against ωB97M-V": {"on_each_member's_sign": {"agree": 4, "disagree": 0, "too_close_to_tell": 1}, "on_each_pair's_order": {"agree": 10, "disagree": 0}, "mean_difference": -14.0, "mean_absolute_difference_as_percent_of_the_mean_size": 29.6, "mean_absolute_difference_in_changes_between_members_as_percent_of_their_mean_size": 15.1}, "r²SCAN-D4 against ωB97M-V": {"on_each_member's_sign": {"agree": 3, "disagree": 1, "too_close_to_tell": 1}, "on_each_pair's_order": {"agree": 10, "disagree": 0}, "mean_difference": -23.3, "mean_absolute_difference_as_percent_of_the_mean_size": 49.2, "mean_absolute_difference_in_changes_between_members_as_percent_of_their_mean_size": 18.0}}}]}